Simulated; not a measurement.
{"property": "how strain changes a point defect's energies", "host": "silicon", "formula": "Si", "defect": "B on a site of Si paired with an interstitial Na", "symbol": "B_Si–Na_i", "method": "Plane-wave PAW DFT, in a supercell of 256 sites with one k-point away from Γ, Gaussian smearing of 0.01 eV and no symmetry, at 0 K and without vibrations, dispersion or spin–orbit coupling. Each charge starts from its own lowest site, structure and spin, which a search of many sites, rebonded shapes and random moves had found in r²SCAN and HSE06, without strain and with an older build. HSE06 relaxed the atoms to 0.005 eV/Å without strain, and to 0.01 at each strain of the series. DD-r²SCAN and r²SCAN each moved the atoms again, without strain. Each method has its own lattice and elastic constants, and its cutoff's middle is 390 eV in HSE06, 450 eV in DD-r²SCAN and 450 eV in r²SCAN. DD-r²SCAN is a dielectric-dependent global hybrid on r²SCAN, whose 8.5% of exact exchange is the inverse of r²SCAN's optical permittivity. G₀W₀ gives only the slope of the host's gap, on r²SCAN's orbitals and lattice and among 6×6×6 k-points, and warned that its gap or screening isn't converged. Each relaxed cell was searched for lower electronic states. A strained one starts from the unstrained structure and magnetic order, so another form may come lower under strain. Dipoles come from the stress less the perfect supercell's, averaged over the defect's own symmetry.", "known_error": "Against measurements, and as a share of their mean size, HSE06 missed the volumes of 12 dopants in Si, Ge, GaAs and diamond by 20% on average, the pressure shifts of 16 levels in Si, Ge, GaAs and InP by 19%, and the traceless dipoles of 6 defects in Si and diamond by 26%, with every clear sign right. Most of those levels' shifts are largely the band's own. No other host was checked, and so no oxide or nitride.", "definitions": "Strain and stress are positive in tension. The conventional cell's a lies along x and its b in the plane of x and y, and tensors are listed as xx, yy, zz, yz, xz and xy. The elastic dipole is minus the formation energy's slope in the strain, with the atoms' chemical potentials fixed. The relaxation volume is that energy's slope in the pressure, where 1 Å³ is 6.24 meV/GPa. It's the crystal's change of volume at a fixed number of sites. An atom's listed neighbours are only its nearest, and may leave out bonds that are over about a tenth longer. Under biaxial strain the crystal is a film on the named plane with a free face, and under uniaxial stress a bar along the named direction with free sides, both by linear elasticity. Slopes are for the printed orientation under each equivalent plane or direction. The series takes at each sign the one that lowers the energy most, as if the defect could turn.", "notes": [], "host_crystal": {"space_group": "Fd-3m", "a_b_c_Å": {"HSE06": [5.439, 5.439, 5.439], "DD-r²SCAN": [5.438, 5.438, 5.438], "r²SCAN": [5.444, 5.444, 5.444]}, "volume_per_atom_Å3": {"HSE06": 20.11, "DD-r²SCAN": 20.1, "r²SCAN": 20.17}, "bulk_modulus_GPa": {"HSE06": 98, "DD-r²SCAN": 99, "r²SCAN": 97}, "elastic_constants_in_HSE06_GPa": {"C11": 169, "C12": 63, "C44": 81}, "band_gap_eV": {"HSE06": 1.14, "DD-r²SCAN": 1.13, "r²SCAN": 0.77}, "gap_under_pressure_meV_per_GPa": {"HSE06": -17.8, "DD-r²SCAN": -17.0, "r²SCAN": -17.7, "G₀W₀": -15.4}}, "states": [{"charge": 0, "net_spin_μB": 0, "structure_in_HSE06": {"point_group_within_0.04_Å": "3m", "in_words": "One Na lies between the sites, with 1 B at 2.35 Å, 3 Si at 2.48 Å and 6 Si at 2.66 to 2.77 Å. One B has 4 Si at 2.07 to 2.17 Å and 1 Na at 2.35 Å, and lies on a site of Si, which in the perfect crystal has 4 neighbours at a mean 2.35 Å.", "nearest_atoms_Å": ["Na 0.68 0.68 0.68", "B -0.68 -0.68 -0.68", "Si -1.87 -1.87 -1.87", "Si 0.55 0.55 -1.97", "Si 0.55 -1.97 0.55", "Si -1.97 0.55 0.55", "Si 2.09 2.10 -0.78", "Si 2.09 -0.78 2.10", "Si -0.78 2.10 2.09", "Si 0.70 0.70 3.45", "Si 3.45 0.70 0.70", "Si 0.70 3.45 0.70"]}, "Bader_charges_and_volumes_in_HSE06": "Na +0.76 e and 6.4 Å³; B -1.12 e and 15.7 Å³", "elastic_dipole_eV": {"HSE06": [-1.4, -1.4, -1.4, -0.8, -0.8, -0.8], "DD-r²SCAN": [-1.2, -1.2, -1.2, -0.8, -0.8, -0.8], "r²SCAN": [-1.1, -1.1, -1.1, -0.7, -0.7, -0.7]}, "relaxation_volume_Å3": {"HSE06": -2.4, "DD-r²SCAN": -2.0, "r²SCAN": -1.8}, "slopes_of_the_formation_energy": {"meV_per_%_of_biaxial_strain": {"(0 0 1), (0 1 0), (1 0 0)": {"HSE06": 18, "DD-r²SCAN": 16, "r²SCAN": 14}}, "meV_per_%_of_strain_under_uniaxial_stress": {"[1 1 0], [0 1 1], [1 0 1]": {"HSE06": 17, "DD-r²SCAN": 15, "r²SCAN": 14}, "[1 -1 0], [1 0 -1], [0 1 -1]": {"HSE06": 0, "DD-r²SCAN": -1, "r²SCAN": -1}}}}], "agreement_of_the_methods": "Each of the defect's volumes and slopes has 3 methods. Of the 3 that aren't close to zero, they agree on every sign, and their range is a median 23% of the largest size.", "series_in_HSE06": {"hydrostatic_pressure": {"volume_change_%": [-1.5, 0.0, 1.5], "pressure_GPa": [1.52, 0.0, -1.42], "band_gap_eV": [1.109, 1.136, 1.162], "charge_0": {"change_in_formation_energy_meV": [-23, 0, 20], "mean_distance_from_Na_to_its_1_nearest_B_Å": [2.34, 2.35, 2.36], "mean_distance_from_B_to_its_4_nearest_Si_Å": [2.131, 2.145, 2.158]}}, "biaxial_strain_on_(0 0 1)_unless_another_is_named": {"strain_%": [-2.0, -1.0, 0.0, 1.0, 2.0], "stress_GPa": [-3.92, -1.9, 0.0, 1.8, 3.49], "volume_change_per_unit_strain": 1.26, "band_gap_eV": [0.89, 1.015, 1.136, 0.965, 0.799], "charge_0": {"change_in_formation_energy_meV": [-30, -17, 0, 20, 42], "mean_distance_from_Na_to_its_1_nearest_B_Å": [2.332, 2.341, 2.35, 2.359, 2.369], "mean_distance_from_B_to_its_4_nearest_Si_Å": [2.122, 2.133, 2.145, 2.157, 2.168]}}, "uniaxial_stress_along_[1 1 0]_unless_another_is_named": {"strain_%": [-1.0, 0.0, 1.0], "stress_GPa": [-1.76, 0.0, 1.7], "volume_change_per_unit_strain": 0.59, "band_gap_eV": [1.027, 1.136, 1.048], "charge_0": {"direction": ["[1 1 0]", null, "[1 -1 0]"], "change_in_formation_energy_meV": [-16, 0, 1], "mean_distance_from_Na_to_its_1_nearest_B_Å": [2.344, 2.35, 2.352], "mean_distance_from_B_to_its_4_nearest_Si_Å": [2.14, 2.145, 2.151]}}}, "run_times": ["HSE06 relaxation and search for lower states of the perfect supercell, in the DFT code (256 atoms): 30 s on one H200.", "HSE06 relaxation and search for lower states, in the DFT code (257 atoms): 45 s on one H200.", "HSE06 relaxations and searches for lower states under strain of the perfect supercell, in the DFT code, 2 runs (256 atoms): 59 to 105 s each on one H100.", "HSE06 relaxations and searches for lower states under strain of the perfect supercell, in the DFT code, 2 runs (256 atoms): 61 to 65 s each on one H200.", "HSE06 relaxations and searches for lower states under strain, in the DFT code (257 atoms): 264 s on one H200.", "DD-r²SCAN relaxation and search for lower states of the perfect supercell, in the DFT code (256 atoms): 47 s on one H200.", "DD-r²SCAN relaxation and search for lower states, in the DFT code (257 atoms): 48 s on one H200.", "r²SCAN relaxation and search for lower states of the perfect supercell, in the DFT code (256 atoms): 158 s on 16 vCPUs (AMD EPYC).", "r²SCAN relaxation and search for lower states, in the DFT code (257 atoms): 247 s on 16 vCPUs (AMD EPYC)."]}